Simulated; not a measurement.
{"reaction": "MoHCl4 + BH3 → MoH2Cl3 + BH2Cl", "what": "Exchange of ligands in the gas: Cl on Mo changes places with H on the B of BH3.", "about": "One reaction of two uncharged molecules in the gas. The first is a precursor for atomic layer or chemical vapour deposition, a fragment of one or the product of its earlier exchanges, and the other a co-reactant, etchant, by-product or radical that it may meet. Such reactions run where doses overlap, and are only analogues of those on a surface. The reaction was listed by rule, so the same pair may react faster in another way, and its molecules may never have been made. Each is taken as a monomer, though some, such as BH3 and many of Al's, dimerise. Formulas show which atoms are joined, and no multiple bonds.", "method": {"program": "PySCF 2.15.1, in Gaussian basis sets with density fitting. Elements beyond Kr have scalar-relativistic core potentials, and lighter ones no relativity.", "search": "The learned potential OrbMol-v2 searched each molecule's shapes, conformers and spins. It sought the path from random guesses with the bonds half made, and by drawing the free molecules together, and followed each saddle down on both sides. Isomers of one complex are taken to interconvert freely.", "structures": "The lowest few forms of each molecule and the lowest path's saddles were relaxed in ωB97X-D3(BJ), in def2-TZVP with def2-SVP on C and H. So were that path's intermediates, and the reactants' complex and the deepest one where the potential binds them by over 34 kJ/mol, in one whole spin. That functional also gave the harmonic vibrations (by finite differences), the dipoles, the Mayer bond orders and the Hirshfeld charges, whose free atoms are spherical, spin-restricted Hartree–Fock ones. A structure that is marked as repeated is ωB97X-V's instead, as are its vibrations.", "energies": "Single points on those structures in def2-TZVPD, with no counterpoise correction. ωB97M-V is the main method, and each molecule has the spin that is lowest in it. Open shells are unrestricted, and so is a singlet saddle, pair's complex or molecule with a partly filled d shell, where ωB97X-D3(BJ) finds that lower. Those states were tested for stability only in that functional, from which the others start. The d⁰ molecules of Cr, Ru and Os were tested too, unless a doubt says otherwise, but are taken as open shells only where all four functionals prefer that by 8 kJ/mol or more, since exact exchange favours it. Other singlet molecules are restricted and untested. r²SCAN has no exact exchange, and usually puts barriers too low. Spin–orbit coupling is left out, but for the levels of free O, OH and halogen atoms, which are from separate first-order PBE0 runs in our DFT code.", "CCSD(T)": "On restricted Hartree–Fock orbitals with a frozen core, in def2-TZVPP, plus MP2's change on going to def2-QZVPP. It isn't extrapolated to a complete basis. Transition metals' outer s and p shells, and the d shells of Ga to Br and In to I, are correlated in these valence bases with no counterpoise correction, which overbinds their saddles and complexes (by up to 26 kJ/mol, or 39%, in a few tests in MP2).", "thermal_terms": "Ideal gases at 1 bar, of rigid rotors with unscaled harmonic vibrations, each in one conformer. The entropy of modes under about 100 cm⁻¹ is damped by Grimme's formula. All the methods share these terms.", "rates": "Transition-state theory from the free reactants over each saddle, with Eckart's tunnelling. That is in series with their meeting, as hard spheres 5 Å across, and with the products' parting, by detailed balance with such a meeting (or for a single product, with its falling apart at kT/h). They're forward rates, in the limit of high pressure, with any complex in a steady state. An error of 10 kJ/mol changes one eightfold at 300 °C. The shared entropies' error can be tenfold too, and isn't in the spread."}, "known_errors": ["Against measurements on small molecules, ωB97M-V missed three of our five marks. Its reaction enthalpies are off by 7 kJ/mol on average (8%) in 27 cases with no transition metal, which passed, and by 20 (24%) in 14 with one, which missed. Its 16 rates of abstraction are off threefold on average, which passed. Its 12 other rates are off twentyfold, and their changes between like cases by 106%, which missed. The worst are its only two of transition metals: Ti(NMe2)4 with NH3 is ten million times too slow, for no known reason, and Fe(CO)4 with H2, which changes spin, 20,000 times too fast. Its 20 activation energies are off by 7 kJ/mol (42%), which missed. In that order CCSD(T), which lacks that Ti case, is off by 6%, 16%, elevenfold, eightfold and 21%. Four more cases have no calculated rate. Nearly all the rates are of silanes and germanes, and none is of Mo, W, Ru, Rh or Ir, nor of an exchange between centres, a silylation, an addition to an oxo or a transfer of O.", "In 47 random cases with a rate, most of them small, a separate search from other random starts gave one over ten times higher in 1 (2%), by 300,000 times, and over ten times lower in 2.", "DFT refines only the potential's lowest saddle for a stage, unless that fails. "], "molecules": {"MoHCl4": {"spin": "doublet", "reacting_bonds": ["Mo–Cl 2.26 Å, order 1.12"], "charges_e": ["Mo +0.61"], "dipole_D": 0.03, "symmetry_number": 2}, "BH3": {"spin": "singlet", "reacting_bonds": ["B–H 1.20 Å, order 0.98"], "charges_e": ["B +0.18"], "dipole_D": 0.0, "symmetry_number": 6}, "MoH2Cl3": {"spin": "doublet", "reacting_bonds": ["Mo–H 1.64 Å, order 0.83"], "charges_e": ["Mo +0.56"], "dipole_D": 0.75, "symmetry_number": 1}, "BH2Cl": {"spin": "singlet", "reacting_bonds": ["B–Cl 1.74 Å, order 1.32"], "charges_e": ["B +0.17"], "dipole_D": 0.64, "symmetry_number": 2}}, "reaction_enthalpy_at_298_K_kJ_mol": {"ωB97M-V": -60.9, "PW6B95-D3(BJ)": -47.3, "PBE0-D3(BJ)": -51.5, "r²SCAN-D4": -36.9, "CCSD(T)": -54.1, "range": "24.0 kJ/mol, 48% of their mean size", "signs": "agree"}, "of_which_zero_point_kJ_mol": -2.3, "reaction_entropy_at_298_K_J_mol_K": 28.0, "ωB97M-V_reaction_free_energy_at_1_bar_kJ_mol": {"100 °C": -71.5, "200 °C": -74.6, "300 °C": -77.6, "400 °C": -80.8}, "paths": [{"whole_spin": "doublet", "tries": 192, "path": "The lowest that one search found. A lower one may exist.", "another_search": "Those tries were in two searches, and the other's path is 0.0 powers of ten slower at 300 °C in ωB97M-V.", "stages": [{"no_barrier": "On the potential the free reactants can fall together into the products' complex with no barrier. ωB97X-D3(BJ) single points at 22 places on that approach, from +1 to -85 kJ/mol over those molecules in their lowest spins, show none over 4 kJ/mol, though one between two of them wouldn't show, and that functional and basis tend to bind more than ωB97M-V does."}]}], "rates": {"no_saddle": "The methods enter only by the reaction's free energy, so their agreement says nothing of the rate's error.", "°C": [100, 200, 300, 400], "log10_rate_constant_cm3_per_molecule_and_s": {"hard spheres": [-9.2, -9.2, -9.1, -9.1]}, "ωB97M-V_log10_chance_per_collision": [0.0, 0.0, 0.0, 0.0], "ωB97M-V_limited_at_300_°C_by": "the reactants' meeting, so this is only a ceiling, and the need to line up can make the real rate far lower"}, "doubts": ["Some of these results are doubtful; see the notes after them."], "notes_on_the_results": {"doubts": ["In DFT a doublet complex of the two, or a descent from their saddle, relaxed to a form with a new H–H bond, which isn't listed. So the pair may lose H2 instead of giving these products."]}, "run_times": ["search over shapes, conformers and spins, with the learned potential OrbMol-v2, 4 runs (4 to 6 atoms): 12 to 22 s each on 4 vCPUs (AMD EPYC, Intel Xeon).", "ωB97X-D3(BJ) relaxations and vibrations, and single points in four functionals, in PySCF, 3 runs (6 atoms): 811 to 1,041 s each on 16 vCPUs (AMD EPYC).", "ωB97X-D3(BJ) relaxations and vibrations, and single points in four functionals, in PySCF, 2 runs (4 atoms): 14 to 18 s each on 4 vCPUs (AMD EPYC).", "search for a reaction's path, with the learned potential OrbMol-v2, 2 runs (10 atoms): 184 to 281 s each on 16 vCPUs (Intel Xeon).", "ωB97X-D3(BJ) single points along a path, in PySCF, 2 runs (10 atoms): 634 to 989 s each on 8 vCPUs (AMD EPYC).", "ωB97X-D3(BJ) saddle search and vibrations, and single points in four functionals, in PySCF (10 atoms): 2,627 s on 8 vCPUs (AMD EPYC).", "ωB97X-D3(BJ) relaxation of a complex, in PySCF, 2 runs (10 atoms): 725 to 874 s each on 8 vCPUs (AMD EPYC).", "ωB97X-D3(BJ) relaxation of a complex, its vibrations, and single points in four functionals, in PySCF, 3 runs (10 atoms): 970 to 1,401 s each on 8 vCPUs (AMD EPYC).", "ωB97X-V relaxation of a complex, its vibrations, and single points in four functionals, in PySCF, 3 runs (10 atoms): 753 to 1,219 s each on 32 vCPUs (AMD EPYC).", "CCSD(T) in a triple-zeta basis, and MP2 in that and a quadruple-zeta one, in PySCF (10 atoms): 7,756 s on 32 vCPUs (AMD EPYC).", "CCSD(T) in a triple-zeta basis, and MP2 in that and a quadruple-zeta one, in PySCF (6 atoms): 1,806 s on 16 vCPUs (AMD EPYC).", "CCSD(T) in a triple-zeta basis, and MP2 in that and a quadruple-zeta one, in PySCF, 2 runs (4 atoms): 5 to 42 s each on 4 vCPUs (AMD EPYC).", "search for forms with the ligands in other places, with the learned potential OrbMol-v2 (6 atoms): 32 s on 4 vCPUs (AMD EPYC).", "CCSD(T) in a triple-zeta basis, and MP2 in that and a quadruple-zeta one, in PySCF (6 atoms): 1,511 s on 8 vCPUs (AMD EPYC)."]}